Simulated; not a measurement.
{"material": "amorphous Si₈₉Al₁₁ oxynitride with 26% N", "family": "silicate, aluminate and oxynitride glasses", "design": {"Al": 11, "Mg": 0, "Sr": 0, "La": 0, "Y": 0, "Sc": 0, "Ta": 0, "Ti": 0, "nitrogen": 26}, "nominal_atomic_percent": {"Si": 32.71, "Al": 4.04, "O": 46.81, "N": 16.45}, "method": "One small cell of this glass, which a learned potential quenched from the melt. r²SCAN in the DFT code relaxed the atoms without spin, in a cell whose volume the potential had set, and HSE06 was run on the result. A gap lies between a cell's highest filled and lowest empty levels at Γ, so tail and defect states count. The formation energy is from the elements' crystals and O₂ and N₂ molecules, with no correction. The quench is many orders of magnitude faster than any real melt's, and the glass has no hydrogen or pores, so a deposited film may be denser or lighter. This composition may crystallise, unmix or lose nitrogen when it is really melted.", "check_against_measurements": "None of these values has been checked against measurements.", "atoms_in_the_cell": {"Al": 3, "N": 13, "O": 37, "Si": 26}, "shows_crystalline_order": false, "formation_energy_ev_per_atom": -2.323, "r2scan_gap_ev": 3.73, "hse06_gap_ev": 4.691, "relaxation": {"converged": true, "steps": 5, "energy_change_ev": -0.082, "largest_force_left_ev_per_angstrom": 0.041}, "structure_from_the_learned_potential": {"cubic_cell_side_angstrom": 10.134, "positions_angstrom": {"Al": [[7.658, 2.995, 5.252], [2.733, 9.137, 3.259], [5.503, 6.641, 8.888]], "N": [[2.812, 1.026, 9.327], [4.627, 0.533, 7.37], [0.612, 6.543, 1.82], [1.673, 4.638, 0.631], [6.789, 2.868, 1.129], [9.783, 6.204, 9.17], [9.055, 7.252, 4.278], [4.466, 8.455, 9.003], [6.079, 5.579, 0.353], [8.205, 3.947, 8.777], [2.441, 4.45, 3.041], [3.652, 3.164, 7.373], [3.93, 6.161, 7.834]], "O": [[9.922, 9.102, 2.533], [7.568, 4.846, 4.801], [0.468, 0.435, 0.303], [1.345, 2.604, 4.729], [8.793, 4.734, 1.076], [1.737, 2.031, 1.685], [2.219, 0.023, 4.654], [1.741, 7.75, 3.663], [7.129, 9.205, 3.608], [6.273, 2.631, 6.215], [4.985, 4.991, 5.629], [9.94, 0.483, 5.647], [5.345, 0.917, 9.935], [5.863, 0.832, 2.25], [7.885, 9.235, 6.087], [2.067, 1.045, 6.776], [8.313, 0.614, 1.465], [9.329, 8.515, 0.027], [7.818, 2.205, 3.698], [1.762, 7.83, 8.789], [3.663, 6.469, 1.633], [5.706, 5.706, 3.132], [2.377, 4.908, 5.78], [3.112, 8.642, 6.583], [4.424, 9.098, 3.651], [6.526, 7.172, 5.176], [4.179, 1.325, 5.217], [2.672, 9.768, 1.627], [9.11, 5.82, 6.666], [7.096, 6.442, 8.161], [9.823, 8.76, 7.662], [4.042, 2.952, 1.25], [0.123, 4.872, 4.439], [9.006, 3.08, 6.332], [8.778, 1.088, 7.937], [5.8, 8.007, 1.715], [0.761, 2.75, 8.217]], "Si": [[9.06, 5.711, 5.076], [3.721, 4.854, 6.737], [3.48, 0.051, 6.112], [9.207, 2.714, 7.89], [9.081, 9.976, 6.9], [6.081, 5.694, 4.7], [0.066, 5.456, 0.568], [4.347, 0.046, 8.965], [3.234, 7.75, 8.014], [0.126, 7.855, 8.947], [1.219, 1.136, 5.322], [5.743, 9.257, 2.779], [1.617, 4.213, 4.52], [2.475, 3.443, 1.616], [7.442, 1.7, 2.246], [2.307, 2.159, 8.066], [5.318, 2.009, 0.968], [0.212, 7.623, 3.101], [7.386, 4.302, 0.288], [7.7, 8.258, 4.801], [8.483, 5.605, 8.168], [9.502, 9.715, 1.089], [1.991, 0.746, 0.691], [2.187, 5.8, 1.925], [5.334, 6.393, 1.684], [4.84, 2.044, 6.572]]}}, "structure_relaxed_by_dft": {"cubic_cell_side_angstrom": 10.134, "positions_angstrom": {"Al": [[7.656, 2.991, 5.248], [2.721, 9.146, 3.271], [5.505, 6.661, 8.874]], "N": [[2.817, 1.041, 9.337], [4.634, 0.548, 7.382], [0.615, 6.525, 1.805], [1.702, 4.638, 0.618], [6.796, 2.857, 1.132], [9.765, 6.199, 9.169], [9.054, 7.251, 4.265], [4.454, 8.459, 9.026], [6.09, 5.581, 0.347], [8.187, 3.953, 8.76], [2.423, 4.449, 3.034], [3.665, 3.177, 7.357], [3.923, 6.173, 7.83]], "O": [[9.939, 9.088, 2.519], [7.564, 4.841, 4.797], [0.475, 0.42, 0.29], [1.346, 2.606, 4.738], [8.825, 4.683, 1.078], [1.701, 2.037, 1.682], [2.212, 0.029, 4.666], [1.741, 7.745, 3.66], [7.12, 9.208, 3.616], [6.27, 2.636, 6.208], [4.978, 5.004, 5.629], [9.944, 0.495, 5.654], [5.348, 0.913, 9.951], [5.871, 0.83, 2.264], [7.889, 9.247, 6.082], [2.075, 1.042, 6.788], [8.326, 0.602, 1.458], [9.322, 8.494, 0.033], [7.827, 2.189, 3.695], [1.755, 7.839, 8.811], [3.666, 6.465, 1.616], [5.703, 5.721, 3.135], [2.359, 4.915, 5.786], [3.1, 8.658, 6.605], [4.419, 9.084, 3.658], [6.539, 7.18, 5.19], [4.161, 1.334, 5.227], [2.674, 9.783, 1.64], [9.109, 5.822, 6.66], [7.085, 6.446, 8.124], [9.818, 8.758, 7.66], [4.035, 2.927, 1.263], [0.124, 4.872, 4.425], [9.019, 3.077, 6.314], [8.777, 1.097, 7.934], [5.797, 8.008, 1.719], [0.765, 2.752, 8.205]], "Si": [[9.058, 5.71, 5.069], [3.709, 4.869, 6.737], [3.485, 0.06, 6.137], [9.204, 2.723, 7.879], [9.088, 9.982, 6.905], [6.078, 5.709, 4.701], [0.083, 5.427, 0.547], [4.348, 0.052, 8.975], [3.232, 7.755, 8.032], [0.123, 7.852, 8.945], [1.233, 1.14, 5.34], [5.732, 9.243, 2.785], [1.62, 4.213, 4.521], [2.458, 3.433, 1.613], [7.444, 1.685, 2.245], [2.321, 2.163, 8.066], [5.316, 1.995, 0.991], [0.224, 7.612, 3.089], [7.398, 4.303, 0.296], [7.705, 8.263, 4.802], [8.469, 5.615, 8.159], [9.511, 9.701, 1.08], [1.99, 0.752, 0.693], [2.194, 5.798, 1.904], [5.334, 6.392, 1.68], [4.836, 2.05, 6.569]]}}, "run_times": ["a learned potential's quench at 7 K/ps in LAMMPS, 4 melts to a run, 4 runs (400 to 403 atoms): 4,050 to 5,487 s each on 4 vCPUs (AMD EPYC).", "a learned potential's quench of 6 small cells in LAMMPS (79 atoms): 349 s on 4 vCPUs (AMD EPYC).", "r²SCAN relaxation, 6 runs (79 atoms): 10 to 52 s each on 16 vCPUs (AMD EPYC, Intel Xeon).", "r²SCAN single point, 6 runs (79 atoms): 5 to 11 s each on 16 vCPUs (AMD EPYC, Intel Xeon).", "HSE06 single point, 6 runs (79 atoms): 12 to 21 s each on 16 vCPUs (AMD EPYC, Intel Xeon)."]}